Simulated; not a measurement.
{"material": "I4/mmm HfH₂(101) on F-43m InAs(110)", "family": "metals on semiconductors and insulators", "design": {"substrate": "InAs", "film": "HfH2", "fit": 1}, "method": "One abrupt interface between two stoichiometric slabs in vacuum, at 0 K, with the film strained to the substrate. Indices are on the axes of each space group's standard setting. Each crystal was relaxed beforehand in r²SCAN+rVV10 in VASP. The learned potential PET-MAD ranked its faces and endings, and with D3 chose the arrangement, and but for magnetic metals and some other magnets set the film's thinning and inner displacements and each slab's far face, which DFT holds as they are. r²SCAN+rVV10 in our DFT code (PAW, 480 eV, dipole correction) relaxed up to 6 Å on each side of the interface, and the same atoms of each slab alone, for up to three pairs of endings. The values are those of the pair with the highest work of separation less the cost of its two cuts, which is the potential's less what the bare slabs gain in DFT. Band edges are those of the unstrained bulk crystals in HSE06, plus any spin–orbit shift from r²SCAN in VASP, lined up by the atoms' potentials in each slab's middle, and followed to the interface along any field there.", "check_against_measurements": {"summary": "The barriers were compared with published measurements on 249 pairs, whatever face was measured and with a pair's two barriers related by its measured gap, and were 0.45 eV off for electrons and 0.53 for holes (root mean square), with the largest misses on wide gaps. Their differences between two substrates under one metal beat predicting none, though for electrons only narrowly without the gaps of over 5 eV, but those between two metals on one substrate didn't: they were 0.44 eV off against 0.38, though 70% of those measured at 0.2 eV or more had the right sign. The works were compared with those of 62 pairs, mostly from liquid drops on ceramics or glass and then raised by 28% (the median by which the solid metals' calculated surface energies exceed their liquids' measured surface tensions), and were 0.76 J/m² too high on average, most of all on nitrides, SiC and diamond, and their differences were worse than predicting none (1.04 against 0.54 J/m²). The dipole is unchecked. Where two metals' barriers were calculated to differ by 0.65 eV or more, the measured difference was typically a third of that, so a ranking of metals is the calculation's, and may not hold in real contacts. The 25 electron barriers that were calculated at 0.6 eV or less, with 1.5 eV or more for holes, were 0.5 eV too low on average. About a fifth of the library was added after this comparison: most of its magnets, ordered alloys and semimetals, every crystal of over 24 atoms, and those with Pr, Nd or a noble gas. Eleven electron barriers with those metals, seven of them Cr's, were then 0.77 eV off, or 0.43 without Cr on BN, which was 2.2 eV too low. Three more were stopped unfinished.", "properties": {"electron barrier": {"bar": "missed, with an error in a change of substrate of 0.63 eV, against a bar of 0.40 and 1.31 for predicting no change", "least_change_taken_as_resolved": "0.65 eV"}, "hole barrier": {"bar": "missed, with an error in a change of substrate of 0.80 eV, against a bar of 0.40 and 1.71 for predicting no change", "least_change_taken_as_resolved": "0.8 eV"}}, "failed": {"a barrier's change between two metals on one substrate": "an error of 0.44 eV, against a bar of 0.40 and 0.38 for predicting no change", "work of separation": "an error in a change of 1.04 J/m², against a bar of 0.45 and 0.54 for predicting no change"}}, "known_limit": "Against measurements of liquid metals on crystals with a gap, this method's works of separation did worse than predicting no change. They are those of ideal, clean faces, and can be many times the measured ones, above all on diamond, SiC and nitrides. Our DFT code often warns that a k-mesh, which is shifted off Γ, lacks the crystal's symmetry. For 107 bulk crystals with that warning, the HSE06 gaps were within 0.1 eV of VASP's. Its effect on the slabs is untested.", "warnings": ["Nothing tests how far the two crystals would react in time, or whether this interface could be grown. Other faces, endings or oxygen contents can give very different values."], "caution": "Some of these results are doubtful; see the notes after them.", "substrate": {"formula": "InAs", "space_group": "F-43m", "lattice_lengths_A": [6.088, 6.088, 6.088], "face": "(110)", "cells_in_the_ending": 1, "outer_planes_before_relaxing": "InAs, InAs at 2.2 Å", "on_the_relaxed_bare_face": "each element's outermost atom lies at a depth of 0.0 Å for As and 0.7 Å for In", "hse06_gap_eV": 0.29, "r2scan_rvv10_gap_without_spin_orbit_coupling_eV": 0.12, "spin_orbit_coupling_included": true, "bare_ionisation_energy_eV": 5.13, "bare_electron_affinity_eV": 4.84}, "film": {"formula": "HfH2", "space_group": "I4/mmm", "lattice_lengths_A": [3.45, 3.45, 4.309], "face": "(101)", "cells_in_the_ending": 1, "outer_planes_before_relaxing": "H, Hf at 0.7 Å, H at 1.3 Å, H at 2.7 Å", "on_the_relaxed_bare_face": "each element's outermost atom lies at a depth of 0.0 Å for H and 0.9 Å for Hf", "note": "The lattice lengths are the unstrained crystal's, and the bare levels the strained film's.", "bare_work_function_eV": 3.77}, "fit": "11 cells of HfH₂(101) on 4 of InAs(110), with [31-3] along [1-10], in 104.8 Å² and 220 atoms; the film is strained by +2.1% and −1.9% in the plane and +0.0% along its normal", "values": {"electron_barrier_eV": -0.39, "hole_barrier_eV": 0.68, "work_of_separation_J_per_m2": 1.26, "shortest_distance_across_A": 2.49, "interface_dipole_eV": -0.68}, "standard_errors": {"electron_barrier_eV": 0.39, "hole_barrier_eV": 0.39, "interface_dipole_eV": 0.39}, "definitions": {"electron_barrier_eV": "The substrate's conduction edge less the Fermi level.", "hole_barrier_eV": "The Fermi level less the substrate's valence edge.", "work_of_separation_J_per_m2": "The energy to part the interface into two relaxed slabs, with the film still strained.", "shortest_distance_across_A": "The shortest distance between an atom of the substrate and one of the film.", "interface_dipole_eV": "How far joining raises the film's levels against the substrate's, from where a common vacuum level puts them.", "standard_errors": "Rough allowances for tied endings, a field in a slab, charge in r²SCAN's bands or a semimetal's gap on the k-mesh. They aren't statistical, and leave out the method's own error."}, "search": ["the learned potential PET-MAD, with D3's dispersion, relaxed 32 placings, and has a work of separation of 1.38 J/m² for this one", "InAs ends, before relaxing and in one cell of its face, in InAs, InAs at 2.2 Å", "HfH₂ ends, before relaxing and in one cell of its face, in H, Hf at 0.7 Å, H at 1.3 Å, H at 2.7 Å"], "other_endings": [], "bonding": "shortest distance across 2.49 Å (H–In, the film's atom first); contacts within 1.17 times their covalent radii and 0.7 Å of both atoms' shortest: Hf–As 11.4 per nm² at 2.71–3.04 Å, Hf–In 7.6 per nm² at 2.99–3.17 Å", "structure": {"cell_A": [[8.609, 0.0, 0.0], [0.0, 12.175, 0.0], [0.0, 0.0, 46.08]], "symbols": "In As In As In As In As In As In As In As In As In As In As In As In As In As In As In As In As In As In As In As In As In As In As In As In As In As In As In As In As In As In As In As In As In As In As In As In As In As In As In As In As In As In As In As In As H Hf H H Hf H H Hf H H Hf H H Hf H H Hf H H Hf H H Hf H H Hf H H Hf H H Hf H H Hf H H Hf H H Hf H H Hf H H Hf H H Hf H H Hf H H Hf H H Hf H H Hf H H Hf H H Hf H H Hf H H Hf H H Hf H H Hf H H Hf H H Hf H H Hf H H Hf H H Hf H H Hf H H Hf H H Hf H H Hf H H Hf H H Hf H H Hf H H Hf H H Hf H H Hf H H Hf H H Hf H", "substrate_atoms": 88, "positions_from_the_learned_potential_A": [[0.0, 0.43, 7.25], [2.16, 1.72, 6.51], [2.16, 3.03, 8.82], [0.01, 4.55, 8.95], [0.0, 0.02, 11.1], [2.16, 1.55, 11.04], [2.15, 3.04, 13.22], [0.0, 4.57, 13.22], [4.3, 6.09, 15.37], [2.15, 1.52, 15.37], [2.15, 3.04, 17.52], [4.3, 4.57, 17.52], [0.0, 0.0, 19.67], [2.15, 1.52, 19.67], [2.15, 3.04, 21.83], [0.0, 4.57, 21.83], [0.02, 0.01, 23.93], [2.22, 1.46, 23.99], [2.16, 3.03, 26.07], [0.08, 4.6, 25.81], [7.9, 12.0, 28.06], [1.5, 1.56, 28.34], [0.0, 6.52, 7.25], [2.16, 7.81, 6.51], [2.16, 9.12, 8.82], [0.01, 10.64, 8.95], [0.0, 6.11, 11.1], [2.16, 7.64, 11.04], [2.15, 9.13, 13.22], [0.0, 10.65, 13.22], [4.3, 12.18, 15.37], [2.15, 7.61, 15.37], [2.15, 9.13, 17.52], [4.3, 10.65, 17.52], [0.0, 6.09, 19.67], [2.15, 7.61, 19.67], [2.15, 9.13, 21.83], [0.0, 10.65, 21.83], [0.03, 6.28, 23.81], [2.18, 7.73, 24.08], [2.02, 9.12, 26.39], [8.4, 10.58, 25.97], [0.55, 5.56, 28.11], [2.81, 7.21, 28.41], [4.31, 0.43, 7.25], [6.46, 1.72, 6.51], [6.47, 3.03, 8.82], [4.31, 4.55, 8.95], [4.31, 0.02, 11.1], [6.46, 1.55, 11.04], [6.46, 3.04, 13.22], [4.3, 4.57, 13.22], [8.61, 6.09, 15.37], [6.46, 1.52, 15.37], [6.46, 3.04, 17.52], [8.61, 4.57, 17.52], [4.3, 0.0, 19.67], [6.46, 1.52, 19.67], [6.46, 3.04, 21.83], [4.3, 4.57, 21.83], [4.31, 12.04, 24.05], [6.43, 1.43, 23.94], [6.48, 3.17, 25.85], [4.34, 4.6, 26.13], [4.12, 0.39, 28.17], [6.78, 2.57, 28.43], [4.31, 6.52, 7.25], [6.46, 7.81, 6.51], [6.47, 9.12, 8.82], [4.31, 10.64, 8.95], [4.31, 6.11, 11.1], [6.46, 7.64, 11.04], [6.46, 9.13, 13.22], [4.3, 10.65, 13.22], [8.61, 12.18, 15.37], [6.46, 7.61, 15.37], [6.46, 9.13, 17.52], [8.61, 10.65, 17.52], [4.3, 6.09, 19.67], [6.46, 7.61, 19.67], [6.46, 9.13, 21.83], [4.3, 10.65, 21.83], [4.25, 6.1, 23.95], [6.4, 7.63, 23.98], [6.34, 8.83, 26.37], [4.25, 10.65, 26.36], [5.45, 6.35, 27.87], [8.3, 8.22, 28.49], [4.39, 9.46, 39.57], [6.25, 9.81, 38.77], [2.67, 9.06, 38.08], [6.49, 9.82, 36.75], [2.91, 9.07, 36.01], [4.8, 9.43, 35.34], [3.12, 9.06, 34.0], [5.02, 9.4, 33.33], [6.89, 9.76, 32.58], [5.2, 9.33, 31.31], [4.57, 7.51, 30.56], [3.46, 9.13, 29.97], [6.74, 11.67, 39.57], [8.59, 12.03, 38.77], [5.02, 11.28, 38.08], [0.23, 12.03, 36.75], [5.26, 11.28, 36.01], [7.15, 11.64, 35.34], [5.47, 11.27, 34.0], [7.34, 11.63, 33.31], [0.61, 12.0, 32.66], [7.5, 11.58, 31.3], [7.06, 9.74, 30.48], [5.73, 11.11, 29.88], [7.52, 8.35, 39.57], [0.77, 8.71, 38.77], [5.8, 7.95, 38.08], [1.01, 8.71, 36.75], [6.04, 7.96, 36.01], [7.93, 8.32, 35.34], [6.25, 7.93, 33.99], [8.13, 8.31, 33.3], [1.4, 8.66, 32.58], [8.26, 8.31, 31.32], [7.67, 6.46, 30.55], [6.4, 7.91, 30.11], [1.26, 10.56, 39.57], [3.12, 10.92, 38.77], [8.15, 10.17, 38.08], [3.36, 10.92, 36.75], [8.39, 10.18, 36.01], [1.67, 10.54, 35.34], [8.58, 10.16, 33.99], [1.86, 10.52, 33.35], [3.75, 10.89, 32.71], [2.06, 10.48, 31.34], [1.56, 8.69, 30.45], [0.35, 10.23, 30.01], [3.6, 0.6, 39.57], [5.46, 0.96, 38.77], [1.89, 0.21, 38.08], [5.71, 0.96, 36.75], [2.12, 0.21, 36.01], [4.02, 0.58, 35.34], [2.33, 0.22, 34.0], [4.23, 0.59, 33.35], [6.1, 0.92, 32.58], [4.39, 0.54, 31.36], [3.97, 10.81, 30.74], [2.71, 0.03, 30.21], [5.95, 2.82, 39.57], [7.81, 3.17, 38.77], [4.23, 2.42, 38.08], [8.06, 3.18, 36.75], [4.47, 2.43, 36.01], [6.36, 2.79, 35.34], [4.69, 2.44, 33.99], [6.58, 2.77, 33.26], [8.45, 3.13, 32.51], [6.73, 2.73, 31.24], [6.21, 0.84, 30.46], [4.9, 2.33, 30.11], [0.47, 1.71, 39.57], [2.33, 2.07, 38.77], [7.37, 1.31, 38.08], [2.58, 2.07, 36.75], [7.6, 1.32, 36.01], [0.89, 1.68, 35.34], [7.8, 1.32, 33.98], [1.08, 1.7, 33.32], [2.97, 2.03, 32.65], [1.23, 1.71, 31.33], [0.84, 11.99, 30.65], [8.14, 1.22, 30.35], [2.82, 3.92, 39.57], [4.68, 4.28, 38.77], [1.1, 3.53, 38.08], [4.93, 4.28, 36.75], [1.34, 3.53, 36.01], [3.23, 3.9, 35.34], [1.55, 3.55, 33.99], [3.44, 3.89, 33.31], [5.31, 4.23, 32.56], [3.58, 3.85, 31.29], [3.09, 1.98, 30.58], [1.94, 3.54, 29.98], [5.17, 6.14, 39.57], [7.03, 6.49, 38.77], [3.45, 5.74, 38.08], [7.27, 6.5, 36.75], [3.69, 5.75, 36.01], [5.58, 6.11, 35.34], [3.89, 5.75, 33.99], [5.77, 6.08, 33.31], [7.65, 6.45, 32.6], [5.84, 6.04, 31.29], [5.45, 4.16, 30.46], [4.15, 5.58, 30.07], [8.3, 5.03, 39.57], [1.55, 5.39, 38.77], [6.58, 4.63, 38.08], [1.8, 5.39, 36.75], [6.82, 4.64, 36.01], [0.1, 5.0, 35.34], [7.02, 4.62, 33.98], [0.28, 4.97, 33.3], [2.16, 5.36, 32.62], [0.4, 4.94, 31.29], [0.02, 3.14, 30.32], [7.29, 4.63, 29.99], [2.04, 7.24, 39.57], [3.9, 7.6, 38.77], [0.32, 6.85, 38.08], [4.14, 7.6, 36.75], [0.56, 6.85, 36.01], [2.45, 7.22, 35.34], [0.75, 6.84, 33.99], [2.64, 7.22, 33.33], [4.52, 7.55, 32.63], [2.74, 7.22, 31.35], [2.29, 5.34, 30.58], [0.98, 6.8, 30.46]], "relaxed_positions_A": [[0.0, 0.43, 7.25], [2.16, 1.72, 6.51], [2.16, 3.03, 8.82], [0.01, 4.55, 8.95], [0.0, 0.02, 11.1], [2.16, 1.55, 11.04], [2.15, 3.04, 13.22], [0.0, 4.57, 13.22], [4.3, 6.09, 15.37], [2.15, 1.52, 15.37], [2.15, 3.04, 17.52], [4.3, 4.57, 17.52], [0.0, 0.0, 19.67], [2.15, 1.52, 19.67], [2.15, 3.04, 21.83], [0.0, 4.57, 21.83], [0.03, -0.01, 23.97], [2.2, 1.48, 23.98], [2.12, 3.03, 26.09], [0.04, 4.61, 25.8], [7.95, 11.98, 28.07], [1.53, 1.56, 28.33], [0.0, 6.52, 7.25], [2.16, 7.81, 6.51], [2.16, 9.12, 8.82], [0.01, 10.64, 8.95], [0.0, 6.11, 11.1], [2.16, 7.64, 11.04], [2.15, 9.13, 13.22], [0.0, 10.65, 13.22], [4.3, 12.18, 15.37], [2.15, 7.61, 15.37], [2.15, 9.13, 17.52], [4.3, 10.65, 17.52], [0.0, 6.09, 19.67], [2.15, 7.61, 19.67], [2.15, 9.13, 21.83], [0.0, 10.65, 21.83], [0.04, 6.3, 23.81], [2.2, 7.75, 24.09], [2.1, 9.15, 26.44], [8.4, 10.5, 25.99], [0.52, 5.58, 28.13], [2.8, 7.23, 28.38], [4.31, 0.43, 7.25], [6.46, 1.72, 6.51], [6.47, 3.03, 8.82], [4.31, 4.55, 8.95], [4.31, 0.02, 11.1], [6.46, 1.55, 11.04], [6.46, 3.04, 13.22], [4.3, 4.57, 13.22], [8.61, 6.09, 15.37], [6.46, 1.52, 15.37], [6.46, 3.04, 17.52], [8.61, 4.57, 17.52], [4.3, 0.0, 19.67], [6.46, 1.52, 19.67], [6.46, 3.04, 21.83], [4.3, 4.57, 21.83], [4.3, 12.05, 24.04], [6.44, 1.44, 23.93], [6.45, 3.17, 25.87], [4.31, 4.61, 26.18], [4.06, 0.35, 28.2], [6.76, 2.51, 28.41], [4.31, 6.52, 7.25], [6.46, 7.81, 6.51], [6.47, 9.12, 8.82], [4.31, 10.64, 8.95], [4.31, 6.11, 11.1], [6.46, 7.64, 11.04], [6.46, 9.13, 13.22], [4.3, 10.65, 13.22], [8.61, 12.18, 15.37], [6.46, 7.61, 15.37], [6.46, 9.13, 17.52], [8.61, 10.65, 17.52], [4.3, 6.09, 19.67], [6.46, 7.61, 19.67], [6.46, 9.13, 21.83], [4.3, 10.65, 21.83], [4.26, 6.08, 23.98], [6.4, 7.63, 23.94], [6.33, 8.75, 26.38], [4.32, 10.68, 26.33], [5.44, 6.41, 27.88], [8.3, 8.25, 28.53], [4.35, 9.47, 39.62], [6.2, 9.83, 38.82], [2.63, 9.08, 38.14], [6.45, 9.83, 36.8], [2.87, 9.08, 36.06], [4.76, 9.44, 35.4], [3.12, 9.06, 34.05], [5.05, 9.4, 33.38], [6.91, 9.75, 32.63], [5.21, 9.32, 31.35], [4.56, 7.52, 30.59], [3.47, 9.14, 29.98], [6.69, 11.68, 39.62], [8.55, 12.04, 38.82], [4.98, 11.29, 38.14], [0.19, 12.04, 36.8], [5.21, 11.3, 36.06], [7.11, 11.66, 35.4], [5.46, 11.27, 34.05], [7.34, 11.63, 33.34], [0.61, 11.99, 32.71], [7.49, 11.6, 31.32], [7.08, 9.72, 30.53], [5.74, 11.09, 29.94], [7.48, 8.36, 39.62], [0.73, 8.72, 38.82], [5.76, 7.97, 38.14], [0.97, 8.72, 36.8], [6.0, 7.97, 36.06], [7.89, 8.34, 35.4], [6.25, 7.92, 34.03], [8.15, 8.3, 33.34], [1.41, 8.66, 32.62], [8.28, 8.31, 31.36], [7.68, 6.47, 30.59], [6.37, 7.92, 30.09], [1.22, 10.58, 39.62], [3.07, 10.93, 38.82], [8.11, 10.18, 38.14], [3.32, 10.94, 36.8], [8.35, 10.19, 36.06], [1.63, 10.55, 35.4], [8.57, 10.17, 34.03], [1.88, 10.52, 33.4], [3.76, 10.87, 32.78], [2.06, 10.48, 31.38], [1.57, 8.69, 30.49], [0.38, 10.23, 30.02], [3.56, 0.62, 39.62], [5.42, 0.97, 38.82], [1.85, 0.22, 38.14], [5.67, 0.97, 36.8], [2.08, 0.23, 36.06], [3.98, 0.59, 35.4], [2.32, 0.22, 34.05], [4.25, 0.58, 33.39], [6.11, 0.92, 32.61], [4.39, 0.56, 31.38], [4.0, 10.81, 30.83], [2.71, 0.05, 30.27], [5.91, 2.83, 39.62], [7.77, 3.19, 38.82], [4.19, 2.43, 38.14], [8.02, 3.19, 36.8], [4.43, 2.44, 36.06], [6.32, 2.8, 35.4], [4.69, 2.44, 34.03], [6.59, 2.77, 33.29], [8.45, 3.12, 32.56], [6.72, 2.73, 31.27], [6.22, 0.84, 30.47], [4.87, 2.32, 30.12], [0.43, 1.72, 39.62], [2.29, 2.08, 38.82], [7.32, 1.33, 38.14], [2.54, 2.08, 36.8], [7.56, 1.33, 36.06], [0.85, 1.7, 35.4], [7.79, 1.31, 34.01], [1.09, 1.7, 33.36], [2.97, 2.03, 32.69], [1.2, 1.74, 31.35], [0.86, 11.99, 30.72], [8.14, 1.22, 30.32], [2.78, 3.94, 39.62], [4.64, 4.29, 38.82], [1.06, 3.54, 38.14], [4.89, 4.3, 36.8], [1.3, 3.55, 36.06], [3.19, 3.91, 35.4], [1.54, 3.54, 34.03], [3.46, 3.89, 33.36], [5.32, 4.22, 32.6], [3.55, 3.87, 31.34], [3.07, 2.02, 30.65], [1.93, 3.55, 29.99], [5.13, 6.15, 39.62], [6.99, 6.51, 38.82], [3.41, 5.75, 38.14], [7.23, 6.51, 36.8], [3.65, 5.76, 36.06], [5.54, 6.12, 35.4], [3.88, 5.75, 34.04], [5.79, 6.07, 33.35], [7.66, 6.44, 32.66], [5.83, 6.05, 31.32], [5.42, 4.15, 30.52], [4.13, 5.57, 30.06], [8.26, 5.04, 39.62], [1.51, 5.4, 38.82], [6.54, 4.65, 38.14], [1.75, 5.4, 36.8], [6.78, 4.65, 36.06], [0.06, 5.02, 35.4], [7.01, 4.62, 34.02], [0.3, 4.98, 33.34], [2.17, 5.35, 32.67], [0.37, 4.96, 31.32], [-0.01, 3.14, 30.35], [7.27, 4.63, 30.04], [2.0, 7.26, 39.62], [3.86, 7.61, 38.82], [0.28, 6.86, 38.14], [4.1, 7.62, 36.8], [0.52, 6.87, 36.06], [2.41, 7.23, 35.4], [0.75, 6.84, 34.02], [2.66, 7.21, 33.37], [4.54, 7.54, 32.66], [2.73, 7.23, 31.38], [2.29, 5.35, 30.65], [0.97, 6.81, 30.42]], "largest_force_eV_per_A": 0.038}, "notes_on_the_results": {"warnings": ["r²SCAN all but closes InAs's gap, so its edges are less sure.", "The Fermi level has reached r²SCAN's own conduction band, whose carriers hold it back, so the barriers are less sure. The edges are read just behind the relaxed atoms.", "A negative barrier's size isn't reliable, since the edges were corrected after the charge had settled, and the k-mesh misses the band's extremum. It means that there is little or no barrier, and that the other is about the gap.", "The joined cell has rearranged, moving an atom of As in InAs by 2.0 Å, and another search could end elsewhere."]}, "run_times": ["structure search with the learned potential PET-MAD and D3 (220 atoms): 544 s on 16 vCPUs (AMD EPYC).", "r²SCAN+rVV10 potentials and edges of a bulk crystal in our DFT code (2 atoms): 4 s on 16 vCPUs (AMD EPYC).", "HSE06 band edges of a bulk crystal in our DFT code (2 atoms): 6 s on 16 vCPUs (AMD EPYC).", "r²SCAN+rVV10 relaxation of a slab in our DFT code, 3 runs (88 to 220 atoms): 118 to 1,562 s each on 16 vCPUs (AMD EPYC, Intel Xeon).", "r²SCAN+rVV10 single point of a slab in our DFT code (220 atoms): 481 s on 60 vCPUs (Intel Xeon).", "r²SCAN+rVV10 single point of a slab in our DFT code, 2 runs (88 to 132 atoms): 178 to 259 s each on 16 vCPUs (Intel Xeon)."]}